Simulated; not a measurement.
{"material": "amorphous Al₄₅Si₃₉Sc₁₆ oxide", "family": "silicate, aluminate and oxynitride glasses", "design": {"Al": 45, "Mg": 0, "Sr": 0, "La": 0, "Y": 0, "Sc": 16, "Ta": 0, "Ti": 0, "nitrogen": 0}, "nominal_atomic_percent": {"Al": 16.7, "Si": 14.47, "Sc": 5.94, "O": 62.89}, "method": "One small cell of this glass, which a learned potential quenched from the melt. r²SCAN in the DFT code relaxed the atoms without spin, in a cell whose volume the potential had set, and HSE06 was run on the result. A gap lies between a cell's highest filled and lowest empty levels at Γ, so tail and defect states count. The formation energy is from the elements' crystals and O₂ and N₂ molecules, with no correction. The quench is many orders of magnitude faster than any real melt's, and the glass has no hydrogen or pores, so a deposited film may be denser or lighter. This composition may crystallise or unmix when it is really melted.", "check_against_measurements": "None of these values has been checked against measurements.", "atoms_in_the_cell": {"Al": 14, "O": 51, "Sc": 4, "Si": 12}, "shows_crystalline_order": false, "formation_energy_ev_per_atom": -3.099, "r2scan_gap_ev": 4.215, "hse06_gap_ev": 5.66, "relaxation": {"converged": true, "steps": 7, "energy_change_ev": -0.108, "largest_force_left_ev_per_angstrom": 0.045}, "structure_from_the_learned_potential": {"cubic_cell_side_angstrom": 10.17, "positions_angstrom": {"Al": [[6.507, 3.151, 7.779], [2.527, 7.63, 1.515], [4.516, 5.71, 0.703], [5.842, 2.131, 3.23], [0.761, 0.095, 8.489], [4.53, 6.364, 6.716], [0.088, 6.28, 1.553], [0.038, 9.479, 0.842], [2.17, 0.921, 1.085], [1.992, 4.873, 5.856], [4.271, 3.657, 5.256], [10.126, 2.451, 5.963], [4.863, 7.06, 3.483], [8.862, 3.839, 9.921]], "O": [[3.619, 4.862, 6.569], [0.472, 1.644, 4.563], [1.182, 3.587, 6.713], [8.751, 3.466, 5.968], [7.548, 4.465, 8.685], [9.274, 5.157, 0.739], [7.231, 2.755, 4.0], [6.618, 7.543, 3.197], [4.425, 5.742, 2.429], [1.664, 2.363, 2.183], [1.011, 8.596, 6.102], [4.938, 6.705, 5.123], [9.128, 1.723, 2.447], [4.14, 2.021, 5.892], [3.745, 8.235, 2.776], [5.304, 9.883, 8.36], [7.879, 7.218, 9.296], [0.919, 0.042, 2.336], [0.751, 7.882, 1.01], [4.71, 3.404, 3.503], [5.183, 3.05, 8.875], [0.172, 3.607, 9.108], [7.681, 9.142, 7.423], [2.597, 2.554, 8.817], [1.737, 5.927, 2.119], [6.159, 3.917, 6.127], [8.445, 9.786, 1.069], [5.729, 6.336, 7.987], [2.571, 4.042, 4.484], [5.903, 10.165, 5.845], [0.414, 1.501, 7.492], [0.886, 6.098, 5.471], [2.331, 9.667, 8.066], [3.479, 6.973, 0.1], [0.84, 0.694, 10.113], [3.703, 4.153, 0.509], [8.927, 7.685, 4.852], [9.773, 9.053, 8.993], [3.283, 9.703, 5.532], [7.713, 5.37, 4.395], [6.231, 5.897, 0.371], [7.151, 1.563, 7.569], [4.784, 0.718, 3.679], [2.954, 9.449, 0.744], [8.851, 6.985, 2.423], [5.644, 8.715, 0.607], [9.398, 7.087, 7.284], [3.405, 7.623, 7.28], [8.141, 2.306, 0.157], [3.837, 1.586, 0.713], [6.494, 1.173, 1.883]], "Sc": [[4.691, 9.909, 1.826], [7.273, 7.856, 1.149], [2.923, 4.23, 2.573], [4.016, 8.7, 9.234]], "Si": [[8.038, 1.236, 1.336], [6.844, 5.917, 9.039], [3.909, 2.806, 9.774], [2.529, 8.851, 6.656], [1.171, 2.869, 8.188], [10.154, 7.338, 5.864], [7.484, 3.891, 5.082], [0.468, 1.506, 2.977], [8.672, 8.176, 8.202], [6.494, 0.113, 7.371], [4.496, 0.584, 5.295], [7.999, 6.847, 3.809]]}}, "structure_relaxed_by_dft": {"cubic_cell_side_angstrom": 10.17, "positions_angstrom": {"Al": [[6.52, 3.143, 7.767], [2.53, 7.634, 1.528], [4.511, 5.718, 0.703], [5.853, 2.127, 3.247], [0.743, 0.101, 8.482], [4.541, 6.366, 6.712], [0.113, 6.268, 1.546], [0.046, 9.485, 0.879], [2.172, 0.941, 1.084], [1.991, 4.9, 5.847], [4.251, 3.644, 5.265], [10.114, 2.471, 5.957], [4.878, 7.038, 3.486], [8.884, 3.824, 9.917]], "O": [[3.606, 4.875, 6.578], [0.457, 1.683, 4.547], [1.163, 3.616, 6.706], [8.74, 3.491, 6.009], [7.564, 4.464, 8.693], [9.29, 5.124, 0.758], [7.238, 2.723, 4.048], [6.631, 7.521, 3.167], [4.433, 5.726, 2.428], [1.666, 2.364, 2.185], [0.98, 8.607, 6.143], [4.967, 6.691, 5.122], [9.144, 1.757, 2.395], [4.142, 2.017, 5.912], [3.77, 8.228, 2.783], [5.294, 9.859, 8.379], [7.879, 7.216, 9.298], [0.915, 0.048, 2.349], [0.751, 7.883, 0.982], [4.714, 3.393, 3.523], [5.215, 3.052, 8.884], [0.221, 3.586, 9.144], [7.653, 9.114, 7.405], [2.633, 2.567, 8.754], [1.761, 5.957, 2.137], [6.154, 3.922, 6.134], [8.451, 9.782, 1.072], [5.744, 6.324, 7.979], [2.572, 4.067, 4.479], [5.851, 10.118, 5.856], [0.42, 1.516, 7.484], [0.884, 6.127, 5.449], [2.32, 9.658, 8.082], [3.498, 7.005, 0.113], [0.838, 0.679, 10.115], [3.684, 4.177, 0.471], [8.916, 7.687, 4.852], [9.751, 9.058, 8.954], [3.243, 9.71, 5.527], [7.716, 5.356, 4.385], [6.232, 5.917, 0.369], [7.126, 1.54, 7.54], [4.776, 0.72, 3.691], [2.964, 9.461, 0.794], [8.878, 6.97, 2.429], [5.671, 8.723, 0.657], [9.377, 7.058, 7.275], [3.402, 7.632, 7.257], [8.141, 2.282, 0.112], [3.813, 1.608, 0.675], [6.502, 1.189, 1.886]], "Sc": [[4.688, 9.876, 1.871], [7.279, 7.839, 1.15], [2.938, 4.224, 2.581], [3.997, 8.708, 9.244]], "Si": [[8.035, 1.24, 1.32], [6.846, 5.909, 9.038], [3.917, 2.831, 9.749], [2.513, 8.857, 6.663], [1.192, 2.886, 8.167], [10.137, 7.344, 5.868], [7.473, 3.891, 5.098], [0.464, 1.514, 2.967], [8.653, 8.162, 8.188], [6.467, 0.085, 7.359], [4.468, 0.58, 5.3], [8.013, 6.833, 3.797]]}}, "run_times": ["a learned potential's quench at 7 K/ps in LAMMPS, 4 melts to a run, 4 runs (399 to 404 atoms): 2,796 to 4,871 s each on 4 vCPUs (AMD EPYC).", "a learned potential's quench of 6 small cells in LAMMPS (78 atoms): 263 s on 4 vCPUs (Intel Xeon).", "r²SCAN relaxation, 6 runs (78 to 81 atoms): 25 to 61 s each on 16 vCPUs (AMD EPYC, Intel Xeon).", "r²SCAN single point, 6 runs (78 to 81 atoms): 5 to 10 s each on 16 vCPUs (AMD EPYC, Intel Xeon).", "HSE06 single point, 6 runs (78 to 81 atoms): 9 to 21 s each on 16 vCPUs (AMD EPYC, Intel Xeon)."]}